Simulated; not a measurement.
{"what": "One F atom of 5 eV hits bare monoclinic HfO₂(-111), along the normal, as an ion from a plasma would", "aimed_at": "a point 0.1 Å from the highest Hf atom", "series": "Other records change one of the energy, the projectile, the angle, the aim and the surface.", "method": "Born–Oppenheimer dynamics on r²SCAN forces from plane-wave PAW DFT in VASP, at a cutoff of 400 eV, with the PAW files O_GW_new, Hf_sv_GW and F_GW_new, the Γ point, Gaussian smearing of 0.08 eV and no dipole correction. Our script moved the atoms by velocity Verlet, with a varying time step. The slab was relaxed in r²SCAN, to forces of 0.03 eV/Å, and starts at rest, with no thermal or zero-point motion. The F arrives as a neutral atom with 5 eV far from the surface, and stands for an ion that has been neutralised on its way in. It starts spin-polarised, and the total spin is free to change. The atoms at the slab's back are on weak springs, with friction and a mass of at least 16 daltons, so that they take up the shock as a deep solid would. Atoms over 4.6 Å to the side of the first contact have a weaker friction, which takes up what would have spread sideways, unless the projectile has touched them or they're off their sites. Spin-polarised states are tried as atoms come loose. They're also tried every 70 steps while a bond is broken. If a trial's state is lower, and the atom or group that gains the moment is loose, that gets the difference back as motion, having been pulled back by too high a state. Otherwise the difference is lost. Whatever comes clear of the slab is taken out of the cell, and its energy is corrected for the rest of its way by calculating it and the slab apart. The run ends 60 fs after the last atom had 1 eV or was on its way out, or at a limit of time or steps. It goes on for up to 510 fs after the hardest collision while a halogen, or a projectile heavier than He, is driven in and most of the energy is potential, since it may then rebound. If a bond has changed, an atom other than H is over 2 Å from its place, or the slab has gained or lost an atom, it's then relaxed with its back held, which is a sudden quench.", "surface": "The slab was cut from the bulk crystal, with 3 trilayers, of which the lowest is held. Its back is bare and relaxed. For this impact it was thickened by 3.2 Å of its crystal. The cell is Hf₄₈O₉₆, over 131 Å², and 12.0 Å thick. Here only 27 atoms count as its back, and the rest are free.", "known_errors": "This is one trajectory, and no yield or mean. The first collision changes smoothly with the aim and the energy, but what leaves and what damage stays can change wholly with a shift of a few tenths of an Å, as a real surface's vibrations would bring. The surface is undamaged, where one under a plasma is soon disordered. The electrons stay in their ground state, so an ion's neutralisation energy and any heating of the electrons are left out. Along the part of its path that lies no more than 1 Å outside the slab, Lindhard and Scharff's formula puts the projectile's loss to them at 0.2 eV (4% of its energy), which is only a rough guide for so slow an atom, and ignores the slab's gap, which should lessen it. The usual cells' sizes and frictions were tested with the learned potential NEP89 and a ZBL repulsion, on 780 impacts of Ar at 25 to 75 eV on 13 surfaces, against cells of about 800 to 1,500 atoms, which for the amorphous ones were wider but no deeper. The projectile's fate was the same in 97%, and the energy that it kept differed by a mean 0.4% of the impact's. Where either cell lost an atom off its top, both lost as many in about 70%. The counts of broken bonds differed by 28% of their mean. This sort of impact hasn't been checked against measurements.", "doubts": ["Some of these results are doubtful; see the notes after them."], "depths": "Depths count down from the host's top, which is the highest atom of its own elements in the slab at rest, outside any loose molecule, and are negative above that. Bonds are judged by distance.", "first_atoms_near_the_line_of_flight_in_r²SCAN": [{"atom": "O", "depth_Å": 0.0, "off_the_line_by_Å": 1.69, "bonded_to": "2 Hf", "its_shortest_bond_Å": 1.97, "Bader_charge_e": -1.19}, {"atom": "Hf", "depth_Å": 0.9, "off_the_line_by_Å": 0.1, "bonded_to": "6 O", "its_shortest_bond_Å": 1.97, "Bader_charge_e": 2.62}, {"atom": "O", "depth_Å": 2.5, "off_the_line_by_Å": 1.15, "bonded_to": "3 Hf", "its_shortest_bond_Å": 2.0, "Bader_charge_e": -1.28}, {"atom": "O", "depth_Å": 2.18, "off_the_line_by_Å": 1.94, "bonded_to": "4 Hf", "its_shortest_bond_Å": 2.11, "Bader_charge_e": -1.36}], "outcome_in_r²SCAN": "The F is reflected, and keeps 1.42 eV (28.4% of its energy). Nothing else leaves within 142 fs. No bond is left broken or new.", "the_trajectory_in_r²SCAN": {"fs": 142, "steps": 77, "the_projectile's_greatest_depth_Å": -0.59, "its_closest_approaches_Å": {"Hf": 1.49, "O": 1.85}, "what_came_clear": [{"what": "F", "through": "the top", "clear_after_fs": 83, "kinetic_energy_far_away_eV": 1.42, "degrees_from_the_normal": 4, "turned_by_degrees": 176, "cost_of_the_rest_of_its_way_when_taken_out_eV": 0.38}], "greatest_kinetic_energy_of_one_of_the_slab's_atoms_eV": {"O": {"in_the_trajectory": 0.69, "from_a_head-on_collision_of_two_free_atoms": 4.96}, "Hf": {"in_the_trajectory": 1.69, "from_a_head-on_collision_of_two_free_atoms": 1.74}}, "where_the_energy_is_at_the_end_eV": {"the_motion_of_all_that_left": 1.42, "the_motion_of_all_that_stayed": 1.63, "potential_energy": 1.89, "taken_up_by_friction": 0.12, "lost_by_the_total's_error": -0.06}, "some_steps": {"columns": ["fs", "the projectile's depth, Å", "its kinetic energy, eV", "its nearest atom, Å", "the slab's kinetic energy, eV", "the potential energy, eV"], "rows": [[1.2, -3.06, 5.18, "O 3.50", 0.0, -0.18], [9.9, -2.43, 5.33, "O 2.96", 0.0, -0.35], [18.3, -1.8, 5.86, "O 2.47", 0.02, -0.88], [26.2, -1.16, 6.64, "O 2.05", 0.1, -1.73], [34.9, -0.6, 0.37, "Hf 1.50", 0.69, 4.04], [38.9, -0.66, 1.87, "Hf 1.59", 1.91, 1.23], [49.2, -1.29, 3.62, "O 2.35", 1.96, -0.51], [60.7, -1.91, 2.32, "O 2.73", 1.53, 1.22], [74.4, -2.53, 1.89, "O 3.22", 1.12, 2.06], [115.4, null, null, null, 1.4, 2.19]]}}, "the_hardest_collision": {"about": "The step with the greatest force on the projectile, before anything had left. Its potential energy counts from the slab at rest and the projectile far away, and is a single point in each method on r²SCAN's structures.", "fs": 34.9, "depth_Å": -0.6, "nearest_atom": "Hf", "distance_Å": 1.5, "r²SCAN_force_eV_per_Å": 35.1, "the_projectile's_kinetic_energy_eV": 0.37, "potential_energy_eV": {"r²SCAN": 4.04, "r²SCAN+rVV10": 3.95, "PBEsol": 3.62, "RPBE": 4.74}, "the_methods'_spread": "1.12 eV, which is 22% of the impact's energy"}, "starting_structure": {"about": "36 atoms at and beneath the first contact, relaxed in r²SCAN. All places are in Cartesian Å, with x and y from the aim, and z from the host's top. The line of flight crosses x = y = 0 at z = -0.90.", "cell": [[11.87, 0.0, 0.0], [-4.945, 11.033, 0.0], [0.0, 0.0, 26.0]], "r²SCAN_gap_on_these_k-points_eV": 4.42, "atoms": ["O 1.43 -0.90 0.00", "O -4.18 2.77 0.00", "O -1.24 1.86 -0.44", "O 4.37 -1.82 -0.44", "O -1.31 -1.90 -0.56", "O 4.96 1.78 -0.56", "Hf -0.09 -0.03 -0.90", "O 1.19 1.65 -0.96", "O 1.32 -3.39 -1.17", "O -4.29 0.29 -1.17", "O 1.98 3.97 -1.17", "Hf -0.04 3.39 -1.18", "Hf -0.70 -3.96 -1.18", "Hf 2.52 -1.72 -1.43", "Hf -3.09 1.96 -1.43", "Hf -3.16 -1.50 -1.48", "Hf 3.10 2.18 -1.48", "O 3.52 0.17 -1.97", "O -2.08 3.85 -1.97", "O -2.74 -3.51 -1.97", "O -1.94 0.07 -2.18", "O 3.67 -3.60 -2.18", "O 0.83 -0.79 -2.50", "O 0.01 3.03 -3.14", "O -0.65 -4.32 -3.14", "O 2.71 2.11 -3.54", "O -3.55 -1.57 -3.54", "O 2.85 -1.68 -3.76", "O -2.75 2.00 -3.76", "Hf 3.87 0.24 -4.08", "O -1.13 -1.82 -4.22", "Hf -2.24 0.02 -4.30", "Hf 0.82 -1.23 -4.49", "O -0.31 0.59 -4.62", "Hf 0.96 2.17 -4.77", "O 2.11 0.34 -5.28"]}, "notes_on_the_results": {"doubts": ["The total energy rose by up to 0.10 eV (2% of the impact's energy)."]}, "run_times": ["r²SCAN relaxation in VASP (144 atoms): 2,528 s on 32 vCPUs (Intel Xeon).", "single points of a free atom or molecule in VASP, in several spin states (r²SCAN) (1 atoms): 80 s on 16 vCPUs (AMD EPYC).", "a leg of a r²SCAN trajectory in VASP, 6 runs (145 atoms): 3,257 to 9,844 s each on 32 vCPUs (AMD EPYC, Intel Xeon).", "single points in VASP (r²SCAN, r²SCAN+rVV10, PBEsol, RPBE), 2 runs (144 to 145 atoms): 798 to 1,350 s each on 32 vCPUs (AMD EPYC, Intel Xeon).", "single points of a free atom or molecule in VASP, in several spin states (r²SCAN, r²SCAN+rVV10, PBEsol, RPBE) (1 atoms): 267 s on 16 vCPUs (AMD EPYC).", "r²SCAN single point in VASP, with Bader's charges by critic2 (144 atoms): 340 s on 32 vCPUs (Intel Xeon)."]}